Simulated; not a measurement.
{"reaction": "RhCp + Si2H6 → Rh(SiH3)2Cp", "what": "Oxidative addition in the gas: the metal inserts into the Si–SiH3 bond of Si2H6.", "abbreviations": {"Cp": "cyclopentadienyl, C5H5"}, "about": "One reaction of two uncharged molecules in the gas. The first is a precursor for atomic layer or chemical vapour deposition, a fragment of one or the product of its earlier exchanges, and the other a co-reactant, etchant, by-product or radical that it may meet. Such reactions run where doses overlap, and are only analogues of those on a surface. The reaction was listed by rule, so the same pair may react faster in another way, and its molecules may never have been made. Each is taken as a monomer, though some, such as BH3 and many of Al's, dimerise. Formulas show which atoms are joined, and no multiple bonds.", "method": {"program": "PySCF 2.15.1, in Gaussian basis sets with density fitting. Elements beyond Kr have scalar-relativistic core potentials, and lighter ones no relativity.", "search": "The learned potential OrbMol-v2 searched each molecule's shapes, conformers and spins. It sought the path from random guesses with the bonds half made, and by drawing the free molecules together, and followed each saddle down on both sides. Isomers of one complex are taken to interconvert freely.", "structures": "The lowest few forms of each molecule and the lowest path's saddles were relaxed in ωB97X-D3(BJ), in def2-TZVP with def2-SVP on C and H. So were that path's intermediates, and the reactants' complex and the deepest one where the potential binds them by over 34 kJ/mol, in one whole spin. That functional also gave the harmonic vibrations (by finite differences), the dipoles, the Mayer bond orders and the Hirshfeld charges, whose free atoms are spherical, spin-restricted Hartree–Fock ones.", "energies": "Single points on those structures in def2-TZVPD, with no counterpoise correction. ωB97M-V is the main method, and each molecule has the spin that is lowest in it. Open shells are unrestricted, and so is a singlet saddle, pair's complex or molecule with a partly filled d shell, where ωB97X-D3(BJ) finds that lower. Those states were tested for stability only in that functional, from which the others start. The d⁰ molecules of Cr, Ru and Os were tested too, unless a doubt says otherwise, but are taken as open shells only where all four functionals prefer that by 8 kJ/mol or more, since exact exchange favours it. Other singlet molecules are restricted and untested. r²SCAN has no exact exchange, and usually puts barriers too low. Spin–orbit coupling is left out, but for the levels of free O, OH and halogen atoms, which are from separate first-order PBE0 runs in our DFT code.", "CCSD(T)": "On restricted Hartree–Fock orbitals with a frozen core, in def2-TZVPP, plus MP2's change on going to def2-QZVPP. It isn't extrapolated to a complete basis. Transition metals' outer s and p shells, and the d shells of Ga to Br and In to I, are correlated in these valence bases with no counterpoise correction, which overbinds their saddles and complexes (by up to 26 kJ/mol, or 39%, in a few tests in MP2).", "thermal_terms": "Ideal gases at 1 bar, of rigid rotors with unscaled harmonic vibrations, each in one conformer. The entropy of modes under about 100 cm⁻¹ is damped by Grimme's formula. All the methods share these terms.", "rates": "Transition-state theory from the free reactants over each saddle, with Eckart's tunnelling. That is in series with their meeting, as hard spheres 5 Å across, and with the products' parting, by detailed balance with such a meeting (or for a single product, with its falling apart at kT/h). They're forward rates, in the limit of high pressure, with any complex in a steady state. An error of 10 kJ/mol changes one eightfold at 300 °C. The shared entropies' error can be tenfold too, and isn't in the spread."}, "known_errors": ["Against measurements on small molecules, ωB97M-V missed three of our five marks. Its reaction enthalpies are off by 7 kJ/mol on average (8%) in 27 cases with no transition metal, which passed, and by 20 (24%) in 14 with one, which missed. Its 16 rates of abstraction are off threefold on average, which passed. Its 12 other rates are off twentyfold, and their changes between like cases by 106%, which missed. The worst are its only two of transition metals: Ti(NMe2)4 with NH3 is ten million times too slow, for no known reason, and Fe(CO)4 with H2, which changes spin, 20,000 times too fast. Its 20 activation energies are off by 7 kJ/mol (42%), which missed. In that order CCSD(T), which lacks that Ti case, is off by 6%, 16%, elevenfold, eightfold and 21%. Four more cases have no calculated rate. Nearly all the rates are of silanes and germanes, and none is of Mo, W, Ru, Rh or Ir, nor of an exchange between centres, a silylation, an addition to an oxo or a transfer of O.", "In 47 random cases with a rate, most of them small, a separate search from other random starts gave one over ten times higher in 1 (2%), by 300,000 times, and over ten times lower in 2.", "DFT refines only the potential's lowest saddle for a stage, unless that fails. "], "molecules": {"RhCp": {"spin": "triplet", "other_spins_over_it_kJ_mol": {"singlet, as one determinant that mixes spins (⟨S²⟩ is 1.01 in ωB97M-V), so the pure spin's gap can be twice this": {"ωB97M-V": 27.8, "PW6B95-D3(BJ)": 25.3, "PBE0-D3(BJ)": 26.3, "r²SCAN-D4": 24.7}}, "charges_e": ["Rh +0.23"], "dipole_D": 1.63, "symmetry_number": 5}, "Si2H6": {"spin": "singlet", "reacting_bonds": ["Si–Si 2.33 Å, order 0.95"], "charges_e": ["Si +0.20"], "dipole_D": 0.0, "symmetry_number": 6}, "Rh(SiH3)2Cp": {"spin": "singlet", "reacting_bonds": ["Rh–Si 2.31 Å, order 0.87", "Rh–Si 2.32 Å, order 0.87"], "charges_e": ["Rh +0.24"], "dipole_D": 4.11, "symmetry_number": 1}}, "the_parted_bond_in_the_product": "Si–Si 2.91 Å, order 0.20", "reaction_enthalpy_at_298_K_kJ_mol": {"ωB97M-V": -203.8, "PW6B95-D3(BJ)": -204.9, "PBE0-D3(BJ)": -212.0, "r²SCAN-D4": -244.2, "CCSD(T)": -229.9, "range": "40.4 kJ/mol, 18% of their mean size", "signs": "agree"}, "of_which_zero_point_kJ_mol": 8.4, "reaction_entropy_at_298_K_J_mol_K": -163.6, "ωB97M-V_reaction_free_energy_at_1_bar_kJ_mol": {"100 °C": -142.0, "200 °C": -124.7, "300 °C": -107.4, "400 °C": -90.2}, "paths": [{"whole_spin": "singlet", "tries": 288, "path": "None was found, which doesn't show that the reaction is slow."}, {"whole_spin": "triplet", "tries": 288, "path": "The lowest found. A lower one may exist.", "stages": [{"no_barrier": "On the potential the free reactants can fall together into an intermediate with both the old and the new bonds with no barrier. ωB97X-D3(BJ) single points at 25 places on that approach, from -10 to -150 kJ/mol over those molecules in their lowest spins, show none over 4 kJ/mol, though one between two of them wouldn't show, and that functional and basis tend to bind more than ωB97M-V does."}, {"saddle_between": "an intermediate with both the old and the new bonds and the product, by descents in DFT", "imaginary_mode_cm-1": "161i", "enthalpy_over_the_free_reactants_at_298_K_kJ_mol": {"ωB97M-V": -124.4, "PW6B95-D3(BJ)": -138.9, "PBE0-D3(BJ)": -148.5, "r²SCAN-D4": -177.1, "range": "52.7 kJ/mol, 36% of their mean size", "signs": "agree"}, "of_which_zero_point_kJ_mol": 2.3, "entropy_at_298_K_J_mol_K": -151.4, "parting": ["Si–Si 2.33 Å, order 0.88"], "forming": ["Rh–Si 2.66 Å, order 0.33", "Rh–Si 2.38 Å, order 0.58"], "other_bonds_between_the_two": ["Rh–H 1.74 Å, order 0.37"], "charge_on_the_first_reactants_atoms_e": 0.11, "spin_on_them": 1.77, "structure_Å": "Rh 0.00 0.00 0.00; C 0.80 1.23 1.81; H 0.31 1.24 2.79; C 1.81 0.31 1.39; H 2.22 -0.50 1.98; C 2.20 0.66 0.06; H 2.97 0.17 -0.53; C 1.42 1.80 -0.33; H 1.49 2.32 -1.28; C 0.58 2.16 0.76; H -0.13 2.99 0.77; Si -0.20 -2.58 0.64; H 0.47 -2.84 1.94; H 0.84 -2.08 -0.34; H -0.68 -3.86 0.05; Si -1.98 -1.07 0.77; H -1.71 0.31 -0.06; H -2.44 -0.72 2.14; H -3.14 -1.60 0.00"}], "lowest_complexes_found": [{"what": "an intermediate with both the old and the new bonds", "enthalpy_over_the_free_reactants_at_298_K_kJ_mol": {"ωB97M-V": -121.2, "PW6B95-D3(BJ)": -136.3, "PBE0-D3(BJ)": -147.2, "r²SCAN-D4": -176.4, "range": "55.2 kJ/mol, 38% of their mean size", "signs": "agree"}, "entropy_at_298_K_J_mol_K": -148.4, "parting": ["Si–Si 2.30 Å, order 0.92"], "forming": ["Rh–Si 2.50 Å, order 0.47", "Rh–Si 2.50 Å, order 0.47"], "other_bonds_between_the_two": ["Rh–H 1.84 Å, order 0.29", "Rh–H 1.84 Å, order 0.29"], "charge_on_the_first_reactants_atoms_e": 0.11, "spin_on_them": 1.81}]}], "rates": {"whole_spin": "triplet", "caution": "Some of these results are doubtful; see the notes after them.", "°C": [100, 200, 300, 400], "log10_rate_constant_cm3_per_molecule_and_s": {"ωB97M-V": [-9.5, -9.4, -9.4, -9.4], "PW6B95-D3(BJ)": [-9.5, -9.4, -9.4, -9.4], "PBE0-D3(BJ)": [-9.5, -9.4, -9.4, -9.4], "r²SCAN-D4": [-9.5, -9.4, -9.4, -9.4], "range": [0.0, 0.0, 0.0, 0.0]}, "ωB97M-V_log10_chance_per_collision": [0.0, 0.0, 0.0, 0.0], "ωB97M-V_limited_at_300_°C_by": "the reactants' meeting, so this is only a ceiling, and the need to line up can make the real rate far lower", "ωB97M-V_tunnelling_factor_at_the_highest_saddle": [1.0, 1.0, 1.0, 1.0], "notes_on_the_results": {"caution": ["The singlet path has no rate, and may lie lower."]}}, "doubts": ["A single product has to lose its energy in collisions, so at a reactor's low pressure the rate can be far lower, or the product may fall apart in another way.", "Some of these results are doubtful; see the notes after them."], "notes_on_the_results": {"doubts": ["In ωB97X-D3(BJ) Rh(SiH3)2Cp has a singlet form at least 45 kJ/mol lower, in which one Si–H bond has parted, so it may not last.", "The rate is the triplet path's, which the products in their lowest spins can reach only by a change of spin. That crossing wasn't calculated, and can make it far slower, unless they can first form in that spin at little cost.", "Its highest saddle lies below the free reactants in electronic energy, where transition-state theory overstates the rate.", "The singlet path has no rate, and may lie lower."]}, "run_times": ["search over shapes, conformers and spins, with the learned potential OrbMol-v2, 3 runs (8 to 19 atoms): 16 to 87 s each on 4 vCPUs (AMD EPYC, Intel Xeon).", "ωB97X-D3(BJ) relaxations and vibrations, and single points in four functionals, in PySCF, 2 runs (11 to 19 atoms): 617 to 2,641 s each on 8 vCPUs (AMD EPYC).", "ωB97X-D3(BJ) relaxations and vibrations, and single points in four functionals, in PySCF (8 atoms): 60 s on 4 vCPUs (AMD EPYC).", "search for a reaction's path, with the learned potential OrbMol-v2, 4 runs (19 atoms): 659 to 1,074 s each on 16 vCPUs (AMD EPYC).", "ωB97X-D3(BJ) single points along a path, in PySCF (19 atoms): 2,934 s on 8 vCPUs (AMD EPYC).", "ωB97X-D3(BJ) saddle search and vibrations, and single points in four functionals, in PySCF (19 atoms): 4,554 s on 8 vCPUs (AMD EPYC).", "ωB97X-D3(BJ) relaxation of a complex, its vibrations, and single points in four functionals, in PySCF, 2 runs (19 atoms): 2,012 to 2,940 s each on 8 vCPUs (AMD EPYC).", "CCSD(T) in a triple-zeta basis, and MP2 in that and a quadruple-zeta one, in PySCF (11 atoms): 3,381 s on 16 vCPUs (AMD EPYC).", "CCSD(T) in a triple-zeta basis, and MP2 in that and a quadruple-zeta one, in PySCF (8 atoms): 59 s on 4 vCPUs (AMD EPYC).", "ωB97X-D3(BJ) relaxations and vibrations, and single points in four functionals, in PySCF (19 atoms): 562 s on 16 vCPUs (Intel Xeon).", "CCSD(T) in a triple-zeta basis, and MP2 in that and a quadruple-zeta one, in PySCF (19 atoms): 4,437 s on 32 vCPUs (AMD EPYC)."]}